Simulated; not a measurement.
{"material": "amorphous Al₄₅Si₃₉Mg₈Sc₈ oxide", "family": "silicate, aluminate and oxynitride glasses", "design": {"Al": 45, "Mg": 8, "Sr": 0, "La": 0, "Y": 0, "Sc": 8, "Ta": 0, "Ti": 0, "nitrogen": 0}, "nominal_atomic_percent": {"Al": 16.95, "Si": 14.69, "Mg": 3.01, "Sc": 3.01, "O": 62.34}, "method": "One small cell of this glass, which a learned potential quenched from the melt. r²SCAN in the DFT code relaxed the atoms without spin, in a cell whose volume the potential had set, and HSE06 was run on the result. A gap lies between a cell's highest filled and lowest empty levels at Γ, so tail and defect states count. The formation energy is from the elements' crystals and O₂ and N₂ molecules, with no correction. The quench is many orders of magnitude faster than any real melt's, and the glass has no hydrogen or pores, so a deposited film may be denser or lighter. This composition may crystallise or unmix when it is really melted.", "check_against_measurements": "None of these values has been checked against measurements.", "atoms_in_the_cell": {"Al": 14, "Mg": 3, "O": 51, "Sc": 2, "Si": 12}, "shows_crystalline_order": false, "formation_energy_ev_per_atom": -3.058, "r2scan_gap_ev": 4.582, "hse06_gap_ev": 5.685, "relaxation": {"converged": true, "steps": 6, "energy_change_ev": -0.072, "largest_force_left_ev_per_angstrom": 0.057}, "structure_from_the_learned_potential": {"cubic_cell_side_angstrom": 10.186, "positions_angstrom": {"Al": [[5.779, 2.792, 4.923], [5.387, 5.453, 6.222], [9.994, 0.593, 3.978], [0.596, 3.196, 4.076], [7.149, 0.162, 5.219], [3.732, 3.55, 10.171], [1.047, 0.197, 9.071], [4.552, 9.731, 4.881], [3.48, 4.04, 3.018], [9.19, 1.795, 6.736], [2.981, 3.43, 6.007], [3.471, 8.082, 7.582], [7.978, 4.341, 6.777], [1.214, 4.82, 0.897]], "Mg": [[7.926, 0.038, 1.93], [10.109, 3.112, 9.284], [10.102, 8.074, 1.097]], "O": [[4.645, 3.934, 5.702], [8.645, 7.79, 7.365], [6.859, 1.569, 1.845], [9.161, 5.478, 6.218], [4.451, 6.646, 7.026], [2.467, 0.308, 1.394], [0.635, 1.49, 0.147], [3.075, 2.314, 9.164], [8.692, 6.242, 1.823], [2.334, 3.528, 4.328], [2.27, 4.631, 6.979], [4.128, 9.809, 3.245], [4.999, 0.759, 8.263], [8.907, 3.207, 7.764], [6.135, 8.811, 5.086], [8.182, 8.522, 1.097], [1.338, 6.449, 1.548], [8.456, 7.591, 4.763], [0.694, 7.527, 5.904], [6.575, 7.575, 2.835], [7.305, 3.214, 5.591], [1.008, 9.888, 4.809], [3.159, 1.799, 6.572], [5.099, 3.175, 3.222], [8.271, 0.246, 3.903], [7.378, 4.081, 2.23], [10.013, 2.073, 5.186], [1.267, 4.726, 9.336], [2.036, 7.749, 3.706], [4.872, 8.394, 8.708], [6.547, 5.12, 7.549], [0.737, 1.878, 2.875], [2.626, 3.81, 1.42], [2.266, 7.042, 8.319], [8.024, 0.465, 6.658], [2.611, 10.008, 8.326], [10.148, 9.919, 2.148], [5.57, 1.032, 5.125], [0.135, 9.023, 9.588], [3.558, 5.758, 2.97], [7.088, 9.848, 9.33], [9.78, 4.064, 0.898], [3.211, 8.825, 5.844], [6.241, 6.098, 4.901], [10.181, 0.911, 7.897], [6.458, 6.559, 0.344], [5.295, 3.435, 0.666], [4.897, 9.969, 0.636], [3.794, 5.06, 9.212], [9.84, 4.45, 3.396], [3.406, 8.002, 1.486]], "Sc": [[5.484, 6.305, 8.883], [8.716, 9.469, 8.315]], "Si": [[3.776, 9.569, 1.718], [7.385, 7.195, 1.47], [2.381, 5.448, 8.346], [0.986, 0.886, 1.604], [5.503, 9.792, 9.315], [6.878, 7.46, 4.414], [2.638, 6.952, 2.457], [8.869, 4.649, 2.14], [6.202, 2.986, 1.901], [9.304, 7.06, 6.103], [1.69, 8.491, 5.079], [3.464, 1.228, 8.039]]}}, "structure_relaxed_by_dft": {"cubic_cell_side_angstrom": 10.186, "positions_angstrom": {"Al": [[5.774, 2.798, 4.932], [5.383, 5.476, 6.2], [9.984, 0.594, 3.991], [0.587, 3.191, 4.087], [7.163, 0.161, 5.25], [3.744, 3.548, 10.162], [1.049, 0.194, 9.078], [4.571, 9.721, 4.879], [3.493, 4.045, 3.019], [9.204, 1.801, 6.765], [2.978, 3.435, 6.006], [3.457, 8.06, 7.588], [7.972, 4.348, 6.765], [1.22, 4.826, 0.899]], "Mg": [[7.893, 10.185, 1.968], [10.09, 3.099, 9.293], [10.107, 8.101, 1.095]], "O": [[4.636, 3.943, 5.699], [8.619, 7.81, 7.335], [6.827, 1.532, 1.852], [9.166, 5.486, 6.217], [4.437, 6.64, 7.026], [2.466, 0.303, 1.438], [0.647, 1.485, 0.162], [3.092, 2.311, 9.155], [8.681, 6.234, 1.854], [2.332, 3.528, 4.323], [2.239, 4.615, 6.982], [4.199, 9.815, 3.23], [4.998, 0.741, 8.213], [8.897, 3.222, 7.763], [6.152, 8.809, 5.105], [8.193, 8.511, 1.076], [1.358, 6.456, 1.546], [8.468, 7.586, 4.737], [0.697, 7.541, 5.909], [6.573, 7.615, 2.822], [7.3, 3.237, 5.561], [1.019, 9.907, 4.818], [3.134, 1.8, 6.568], [5.104, 3.167, 3.222], [8.264, 0.246, 3.916], [7.384, 4.044, 2.222], [10.01, 2.077, 5.203], [1.256, 4.717, 9.34], [2.046, 7.771, 3.694], [4.861, 8.375, 8.701], [6.544, 5.148, 7.526], [0.692, 1.886, 2.873], [2.638, 3.82, 1.418], [2.227, 7.038, 8.311], [8.051, 0.474, 6.671], [2.61, 10.01, 8.329], [10.155, 9.908, 2.172], [5.576, 1.031, 5.143], [0.145, 9.017, 9.581], [3.577, 5.764, 2.977], [7.07, 9.834, 9.318], [9.788, 4.069, 0.918], [3.214, 8.825, 5.843], [6.252, 6.098, 4.879], [0.002, 0.931, 7.927], [6.465, 6.556, 0.342], [5.305, 3.421, 0.655], [4.874, 9.991, 0.599], [3.786, 5.065, 9.201], [9.832, 4.458, 3.427], [3.425, 8.005, 1.486]], "Sc": [[5.503, 6.292, 8.872], [8.71, 9.453, 8.326]], "Si": [[3.788, 9.574, 1.711], [7.387, 7.195, 1.469], [2.363, 5.44, 8.348], [0.978, 0.883, 1.622], [5.496, 9.784, 9.285], [6.885, 7.46, 4.4], [2.656, 6.955, 2.453], [8.868, 4.641, 2.158], [6.204, 2.961, 1.898], [9.302, 7.067, 6.088], [1.688, 8.506, 5.077], [3.463, 1.22, 8.032]]}}, "run_times": ["a learned potential's quench at 7 K/ps in LAMMPS, 4 melts to a run, 4 runs (401 atoms): 3,030 to 3,356 s each on 4 vCPUs (Intel Xeon).", "a learned potential's quench of 6 small cells in LAMMPS (80 atoms): 267 s on 4 vCPUs (AMD EPYC).", "r²SCAN relaxation, 6 runs (79 to 82 atoms): 19 to 93 s each on 16 vCPUs (AMD EPYC, Intel Xeon).", "r²SCAN single point, 6 runs (79 to 82 atoms): 5 to 14 s each on 16 vCPUs (AMD EPYC, Intel Xeon).", "HSE06 single point, 6 runs (79 to 82 atoms): 9 to 49 s each on 16 vCPUs (AMD EPYC, Intel Xeon)."]}